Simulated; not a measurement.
{"title": "Electromigration barriers: the W vacancy in W", "crystal": {"formula": "W", "structure": "bcc", "space group": "Im-3m (229)", "r²SCAN conventional cell's edges in Å, and its angles": [3.169, 3.169, 3.169, 90.0, 90.0, 90.0]}, "method": "Plane-wave PAW DFT in our DFT code, in a periodic cell of 108 sites, at the perfect crystal's lattice at 0 K, with no spin–orbit coupling or zero-point energy. The learned potential PET-MAD proposed the starting structures, and gives none of the values. Structures and vibrations are r²SCAN's, without spin, with 0.25 eV of Gaussian smearing and k-points about 0.23 Å⁻¹ apart. Energies are single points on an interpolated mesh that is three times as fine, extrapolated from 0.15 eV of smearing to none, each with a search for lower electronic and magnetic states at 0.33 Å⁻¹. PBEsol and RPBE take those structures, scaled to their own volumes of the crystal. The smooth cutoff's middle is 360 eV in r²SCAN and 360 eV in the others. Each energy is corrected to zero pressure, by r²SCAN's stress and bulk modulus.", "lab_check": "This method missed its lab check. The main method differed from the measured values of 12 energies of vacancies' formation and migration by 12% on average; 5 elements' activation energies of self-diffusion by 3% on average; 5 elements' diffusion coefficients at high temperatures by a factor of 6.9 on average (all too low); 7 tracers' activation energies in compounds by 27% on average (5 too high); and 4 tracers' diffusion coefficients in compounds by a factor of 110 on average (all too low). Those are in Al, Co, Cu, Mo, MoSi2, Ni2Si, Ni3Al, NiAl, TiAl and W, and we found no firm value for Ru, Rh or Ir. Only the compounds' tracers were outside our limits. Compounds were taken as exactly stoichiometric, though a slight excess of one element can move their energies by more than these misses.", "our_tests": "In r²SCAN, in five or six crystals of high symmetry, cells of over twice the size moved 24 single defects' formation energies by 2% on average (0.13 eV at most), and 10 vacancies' barriers by 2% (0.08 eV). One of those cells' 9 searches for an interstitial missed its lowest form, by 0.2 eV. Denser k-points moved such energies by under 1% on average, and prefactors by up to threefold. A second search, on another potential, repeated 20 of 20 defects' barriers, and VASP's single points differed on 13 by under 1% on average (0.04 eV at most). A search can still miss a lower form or route. ", "about": "As this defect travels it carries 1 W atom the other way. A migration barrier is the highest saddle of the lowest route found on which the defect advances without end, over the lowest form that has the same atoms, which needn't lie on that route. How much it carries depends on its number too, so the activation energy adds its formation energy, with atoms taken from or given to the bulk. Rates are from classical harmonic transition-state theory, with the forms in equilibrium with each other, and are poor for barriers under about 0.15 eV. All methods use r²SCAN's vibrations of all the free atoms, in which any mode under 1.0 THz counts as that, but for a saddle's unstable one. Diffusion is that of a walk on the listed hops. A hop with no prefactor of its own takes that of r²SCAN's limiting one, and a form with no vibrations of its own takes the entropy of r²SCAN's lowest. The walk's count of parallel paths can be threefold off. The temperatures stand for a working chip, an accelerated test and the hottest step in making its wiring, at zero pressure. The current's force isn't calculated here. Lengths are in Å, volumes in Å³, charges in e and moments in μB. Bader charges are rough, and are left out where the program found their basins unstable.", "search": {"about": "The potential tried hops of near atoms into an empty site, and of two in a chain where one alone fell back. The defect had to stay within about 5 Å across, with at most three further misplaced atoms or empty sites. It sought no saddle over 7 eV. r²SCAN screened the likely hops by single points, and refined the lowest routes by climbing-image elastic bands.", "on the potential": {"forms": 1, "elastic bands": 3}, "in r²SCAN": {"single points": 3, "relaxations": 1, "elastic bands": 1}}, "formation energy of its lowest form, eV": {"r²SCAN": 3.62, "PBEsol": 3.42, "RPBE": 3.22, "spread": "0.40 eV, or 12% of their mean size"}, "supercell": [[0.0, 9.507, -9.507], [-9.507, 9.507, 0.0], [9.507, 0.0, 9.507]], "perfect crystal, in r²SCAN": {"W": {"mean Bader volume": 15.9}}, "forms, with energies over each method's lowest": [{"form": 1, "energy, eV": {"r²SCAN": 0.0, "PBEsol": 0.0, "RPBE": 0.0}, "in r²SCAN": {"parts": [{"part": "W vacancy", "neighbours": {"W": "8 at 2.71, 6 at 3.14"}, "neighbours in the perfect cell": {"W": "8 at 2.74, 6 at 3.17"}}], "structure": {"elements, in order": "W107", "positions": [[0.0, 3.1736, -3.1736], [0.0001, -0.0047, 0.0046], [-3.1644, 9.5023, -6.338], [-1.5849, 11.0931, -7.9227], [-3.1645, 6.3379, -3.1736], [-1.5668, 7.9049, -4.7712], [-0.0001, 9.4806, -6.3381], [-3.173, 3.165, -0.0039], [-1.5848, 4.7531, -1.5828], [0.0, 6.3379, -3.1952], [1.567, 7.9048, -4.771], [-0.0001, 3.1691, 0.0001], [1.5847, 4.7532, -1.5828], [3.1643, 6.3381, -3.1737], [1.5847, 1.5863, 1.5841], [3.1729, 3.1651, -0.0039], [3.1644, -0.0047, 3.169], [-6.3426, 12.6806, -6.3382], [-4.7518, 14.2601, -7.9228], [-6.3341, 9.5109, -3.1651], [-4.7535, 11.0915, -4.7553], [-3.1689, 12.676, -6.338], [-6.3426, 6.338, 0.0045], [-4.7535, 7.9207, -1.5846], [-3.1611, 9.499, -3.177], [-1.5849, 11.0932, -4.7532], [-3.169, 6.338, 0.0], [-1.5848, 7.9227, -1.5828], [-0.0001, 9.5024, -3.1736], [1.5848, 11.0932, -4.7532], [-1.5847, 4.7533, 1.5843], [-0.0001, 6.338, -0.0036], [1.5848, 7.9228, -1.5828], [3.161, 9.4989, -3.1769], [0.0, 3.1654, 3.169], [1.5846, 4.7534, 1.5843], [3.1689, 6.338, 0.0], [4.7534, 7.9206, -1.5845], [3.1689, 3.169, 3.1689], [4.7517, 4.7532, 1.5842], [6.3426, 6.3379, 0.0046], [4.7534, 1.5845, 4.7517], [6.3426, 3.1735, 3.169], [6.3339, 0.004, 6.3419], [-7.9401, 17.4119, -7.905], [-7.9403, 14.2779, -4.7715], [-6.3646, 15.8449, -6.338], [-7.9243, 11.0915, -1.5845], [-6.3459, 12.6839, -3.177], [-4.7518, 14.2602, -4.7532], [-6.346, 9.4991, 0.0079], [-4.7535, 11.0915, -1.5846], [-3.1729, 12.672, -3.1651], [-1.5847, 14.2603, -4.7534], [-4.7517, 7.9228, 1.5841], [-3.1729, 9.5109, -0.004], [-1.5828, 11.0914, -1.5846], [-0.0001, 12.676, -3.1691], [-3.1727, 6.338, 3.1689], [-1.5847, 7.9226, 1.5844], [0.0, 9.5068, 0.0], [1.5826, 11.0914, -1.5845], [-0.0001, 6.338, 3.169], [1.5846, 7.9226, 1.5843], [3.1729, 9.5109, -0.0039], [4.7534, 11.0914, -1.5845], [1.5845, 4.7533, 4.7536], [3.1725, 6.3379, 3.169], [4.7518, 7.9227, 1.5842], [6.346, 9.499, 0.008], [3.1729, 3.165, 6.3419], [4.7515, 4.7531, 4.7538], [6.3642, 6.338, 3.1689], [7.9401, 7.9048, 1.6022], [6.346, 3.177, 6.33], [7.9401, 4.7709, 4.736], [7.9243, 1.5845, 7.9225], [-4.7517, 17.4298, -4.7532], [-4.7535, 14.2623, -1.5845], [-3.169, 15.8449, -3.1691], [-4.7535, 11.0915, 1.5863], [-3.1611, 12.6839, 0.0079], [-1.5848, 14.2601, -1.5863], [-3.169, 9.5069, 3.169], [-1.5848, 11.0897, 1.5842], [-0.0001, 12.6805, 0.0045], [1.5847, 14.2601, -1.5863], [-1.5846, 7.9226, 4.7536], [-0.0001, 9.5106, 3.169], [1.5847, 11.0897, 1.5841], [3.161, 12.6839, 0.008], [0.0, 6.338, 6.3415], [1.5846, 7.9226, 4.7536], [3.1689, 9.5069, 3.169], [4.7535, 11.0914, 1.5863], [3.1689, 6.338, 6.3378], [4.7517, 7.9228, 4.7538], [4.7535, 4.7553, 7.9225], [-1.5848, 17.4297, -1.5862], [-1.5671, 14.2781, 1.6017], [-0.0002, 15.8448, 0.0264], [-1.5849, 11.0896, 4.7538], [0.0001, 12.7024, 3.1691], [1.567, 14.278, 1.6025], [0.0, 9.507, 6.3379], [1.5848, 11.0897, 4.7538], [1.5848, 7.9228, 7.9206]]}}}], "hops, with energies likewise": [{"hop": 1, "from form": 1, "to form": 1, "moves": ["W goes 2.68 Å along about ⟨-111⟩, from W's site to W's site"], "saddle, eV": {"r²SCAN": 1.88, "PBEsol": 1.72, "RPBE": 1.66}, "r²SCAN Vineyard prefactor from form 1, THz": 19.0}], "directions": {"in any direction": {"the hops in one period of r²SCAN's route, each in some orientation and sense": [1], "limiting hop": {"r²SCAN": 1, "PBEsol": 1, "RPBE": 1}, "migration barrier, eV": {"r²SCAN": 1.88, "PBEsol": 1.72, "RPBE": 1.66, "spread": "0.22 eV, or 13% of their mean size"}, "activation energy, with its formation, eV": {"r²SCAN": 5.5, "PBEsol": 5.13, "RPBE": 4.87, "spread": "0.63 eV, or 12% of their mean size"}, "r²SCAN migration volume": 0.8, "r²SCAN barrier in the fixed cell, with the structures' own k-points and smearing, eV": {"our DFT code": 1.91, "VASP's single points on our DFT code's structures": 1.92}, "rates": {"r²SCAN unstable mode, i THz": 0.9, "r²SCAN Vineyard prefactor from form 1, in the fixed cell, THz": 19.0, "prefactor with thermal expansion, as used, THz": 25.0, "log10 of the passages over one such saddle each way, per second, over the number of defects in the lowest form": {"100 °C": {"r²SCAN": -12.0, "PBEsol": -9.8, "RPBE": -9.0, "spread": 3.0}, "300 °C": {"r²SCAN": -3.1, "PBEsol": -1.7, "RPBE": -1.2, "spread": 1.9}, "400 °C": {"r²SCAN": -0.7, "PBEsol": 0.5, "RPBE": 1.0, "spread": 1.7}}}, "log10 of the defect's own diffusion coefficient at 300 °C, in cm²/s": {"r²SCAN": -18.1, "PBEsol": -16.7, "RPBE": -16.2}, "limiting saddle, in r²SCAN": {"moving atoms": [{"element": "W", "off the straight line": 0.0, "neighbours": {"W": "3 at 2.66, 3 at 2.69, 3 at 3.30"}, "Bader charge": 0.12, "Bader volume": 18.4}], "structure": {"elements, in order": "W107", "positions": [[0.0057, 3.1662, -3.165], [0.0057, 0.004, -0.0028], [-3.142, 9.4799, -6.3259], [-1.5928, 11.0999, -7.9288], [-3.142, 6.35, -3.1961], [-0.8935, 7.2312, -5.4447], [0.0193, 9.5628, -6.3574], [-3.1778, 3.1687, -0.0003], [-1.5928, 4.7471, -1.5761], [0.0193, 6.3186, -3.1131], [1.603, 7.9362, -4.7398], [-0.0032, 3.1708, 0.0018], [1.5863, 4.7516, -1.5768], [3.1717, 6.3322, -3.165], [1.5863, 1.5922, 1.5826], [3.1733, 3.1646, -0.0044], [3.1717, 0.004, 3.1632], [-6.3449, 12.6828, -6.3309], [-4.7541, 14.2623, -7.9207], [-6.3377, 9.5072, -3.1688], [-4.75, 11.0879, -4.7565], [-3.1719, 12.6757, -6.3362], [-6.3449, 6.345, 0.0069], [-4.75, 7.9195, -1.5881], [-3.1551, 9.493, -3.183], [-1.584, 11.0657, -4.754], [-3.1719, 6.3398, -0.0003], [-1.584, 7.9219, -1.6103], [-0.0121, 9.4799, -3.1961], [1.5908, 11.0999, -4.7453], [-1.589, 4.7562, 1.5871], [-0.0005, 6.3384, 0.0157], [1.5908, 7.9307, -1.5761], [3.1732, 9.5106, -3.1654], [-0.0005, 3.1847, 3.1694], [1.5833, 4.7546, 1.5856], [3.1671, 6.3411, 0.0018], [4.7531, 7.9208, -1.5842], [3.1671, 3.1708, 3.1721], [4.7458, 4.7516, 1.5826], [6.3339, 6.3322, -0.0028], [4.7531, 1.5848, 4.7518], [6.3339, 3.1662, 3.1632], [6.3362, 0.0017, 6.3397], [-7.9659, 17.4071, -7.8791], [-7.9659, 14.3039, -4.7758], [-6.3598, 15.8441, -6.3389], [-7.9163, 11.0941, -1.5819], [-6.343, 12.681, -3.1762], [-4.7579, 14.2614, -4.7522], [-6.343, 9.4998, 0.005], [-4.7441, 11.082, -1.5939], [-3.1693, 12.6756, -3.1688], [-1.5887, 14.2546, -4.7493], [-4.7579, 7.9237, 1.5854], [-3.1693, 9.5072, -0.0004], [-1.5816, 11.0879, -1.5881], [-0.0018, 12.6757, -3.1661], [-3.1775, 6.3375, 3.1685], [-1.5887, 7.9267, 1.5787], [-0.0018, 9.5099, -0.0003], [1.576, 11.0908, -1.5852], [-0.0059, 6.3438, 3.1748], [1.5818, 7.9269, 1.5872], [3.1692, 9.5157, -0.0003], [4.7484, 11.0965, -1.5795], [1.5818, 4.7562, 4.7579], [3.1533, 6.3384, 3.1694], [4.745, 7.9307, 1.5781], [6.3343, 9.5106, -0.0043], [3.1692, 3.1687, 6.3467], [4.745, 4.7471, 4.7617], [6.282, 6.3186, 3.1496], [7.9087, 7.9362, 1.5659], [6.3343, 3.1647, 6.3416], [7.9087, 4.7349, 4.7672], [7.9241, 1.5848, 7.9228], [-4.7487, 17.4319, -4.7511], [-4.7562, 14.2542, -1.5819], [-3.1694, 15.8443, -3.1686], [-4.7562, 11.0941, 1.5783], [-3.1619, 12.681, 0.005], [-1.5858, 14.2614, -1.5801], [-3.1694, 9.5073, 3.1683], [-1.5858, 11.0959, 1.5854], [-0.0071, 12.6828, 0.0069], [1.5826, 14.2623, -1.5839], [-1.5851, 7.9231, 4.7541], [0.0004, 9.5155, 3.1685], [1.5826, 11.0921, 1.5863], [3.1571, 12.6878, 0.0119], [0.0004, 6.3375, 6.3465], [1.5902, 7.9267, 4.7576], [3.1692, 9.5099, 3.1708], [4.7541, 11.0908, 1.5929], [3.1692, 6.3398, 6.3408], [4.7792, 7.9219, 4.7529], [4.7541, 4.7619, 7.9217], [-1.587, 17.4319, -1.5894], [-1.5622, 14.3039, 1.6279], [0.0008, 15.8441, 0.0217], [-1.587, 11.0866, 4.7559], [0.0008, 12.6977, 3.1681], [1.5775, 14.2674, 1.5914], [0.0006, 9.5073, 6.3383], [1.5835, 11.0959, 4.7547], [1.5835, 7.9237, 7.9269]]}}}}, "repeated in a cell of 250 sites, with no vibrations": {"formation energy, eV": {"r²SCAN": 3.58, "PBEsol": 3.38, "RPBE": 3.19}, "migration barrier, eV": {"in any direction": {"r²SCAN": 1.91, "PBEsol": 1.75, "RPBE": 1.67}}}, "for reference, copper's vacancy, calculated alike": {"migration barrier, eV": {"r²SCAN": 0.81, "PBEsol": 0.82, "RPBE": 0.69}, "activation energy, with its formation, eV": {"r²SCAN": 1.96, "PBEsol": 2.07, "RPBE": 1.68}}, "run_times": ["r²SCAN relaxation of the crystal, and its stresses in each functional, in our DFT code (1 atoms): 14 s on 16 vCPUs (AMD EPYC).", "r²SCAN relaxation in our DFT code, 4 runs (107 to 250 atoms): 10 to 14 s each on one H200.", "r²SCAN single point, with a search for lower electronic states, in our DFT code (108 atoms): 417 s on 16 vCPUs (AMD EPYC).", "PBEsol single point, with a search for lower electronic states, in our DFT code, 6 runs (107 to 250 atoms): 16 to 23 s each on one H200.", "RPBE single point, with a search for lower electronic states, in our DFT code, 6 runs (107 to 250 atoms): 14 to 28 s each on one H200.", "r²SCAN vibrations in our DFT code, 4 runs (107 to 108 atoms): 9 to 158 s each on one H200.", "search for forms and paths on a learned potential, 2 runs (107 to 249 atoms): 77 to 177 s each on 16 vCPUs (AMD EPYC, Intel Xeon).", "r²SCAN single points on proposed structures in our DFT code, 2 runs (107 to 249 atoms): 9 to 21 s each on one H200.", "r²SCAN climbing-image elastic band in our DFT code, 2 runs (107 to 249 atoms): 40 to 121 s each on one H200.", "r²SCAN single point, with a search for lower electronic states, in our DFT code, 5 runs (107 to 250 atoms): 21 to 41 s each on one H200."]}